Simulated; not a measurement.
{"material": "amorphous Fe₅₉Mn₁₇Ta₁₆Mo₈", "family": "amorphous alloys with manganese", "design": {"base": "Fe", "second": "Ta", "second_percent": 16, "third": "Mn", "third_percent": 17, "fourth": "Mo", "fourth_percent": 8}, "nominal_atomic_percent": {"Fe": 59.0, "Mn": 17.0, "Mo": 8.0, "Ta": 16.0}, "method": "The learned potential PET-OMat-S 1.0 cooled 4 melts of about 100 atoms (starting temperature 1700 to 1900 K) at 13 to 41 K/ps, with its pressure corrected to DFT's, to 45% of their starting temperature, and then to 300 K in a few ps. r²SCAN then relaxed each glass's atoms and volume at 0 K. So fast a quench leaves more disorder than a real glass has, and the composition may really crystallise or unmix. VASP then calculated the cells in r²SCAN at one k-point, with collinear spin from a ferromagnetic start. A cell counts as relaxed if no force is over 0.15 eV/Å. A learned potential proposes how the ions follow a strain, and directions in which it slides are pinned. That can leave one cell's modulus a fifth too high. The moduli are Voigt's averages, an upper bound. Neighbours are counted within the mean of their solid-angle shells, and their means are over the atoms. The mean bond length averages each kind of bond's median. The formation energy is from the elements' crystals and molecules, whose runs had their own cutoff and k-meshes, with no correction. Manganese's is antiferromagnetic γ-Mn, which r²SCAN put 0.12 eV per atom below the one collinear state that was tried of its real form, α-Mn.", "check_against_measurements": {"summary": "No magnetisation of this sort of alloy was compared with measurement. The spins were held collinear, and each calculation started from a ferromagnet. No other arrangement was tried, so this may not be even the calculation's own lowest state. A real alloy of this sort may be non-collinear, a spin glass or not ferromagnetic at all, so its magnetisation may be far lower, and its density and stiffness may differ with that.", "properties": {}}, "caution": "Some of these results are doubtful; see the notes after them.", "density_g_per_cm3": {"mean": 9.751, "standard_error": 0.03, "cells": 4}, "youngs_modulus_gpa": {"mean": 145.15, "standard_error": 9.816, "cells": 3}, "mean_coordination": {"mean": 12.76, "standard_error": 0.079, "cells": 4}, "mean_bond_length_angstrom": {"mean": 2.693, "standard_error": 0.005, "cells": 4}, "formation_energy_ev_per_atom": {"mean": 0.181, "standard_error": 0.007, "cells": 4}, "reuss_lower_bound_on_youngs_modulus_gpa": 122.07, "neighbours": {"Fe": {"Fe": {"number": 6.78, "median_distance_angstrom": 2.573}, "Mn": {"number": 1.953, "median_distance_angstrom": 2.627}, "Mo": {"number": 1.153, "median_distance_angstrom": 2.747}, "Ta": {"number": 2.441, "median_distance_angstrom": 2.775}}, "Mn": {"Fe": {"number": 6.779, "median_distance_angstrom": 2.627}, "Mn": {"number": 2.176, "median_distance_angstrom": 2.655}, "Mo": {"number": 1.221, "median_distance_angstrom": 2.785}, "Ta": {"number": 2.338, "median_distance_angstrom": 2.805}}, "Mo": {"Fe": {"number": 8.5, "median_distance_angstrom": 2.747}, "Mn": {"number": 2.594, "median_distance_angstrom": 2.785}, "Mo": {"number": 0.562, "median_distance_angstrom": 2.747}, "Ta": {"number": 1.906, "median_distance_angstrom": 2.994}}, "Ta": {"Fe": {"number": 9.0, "median_distance_angstrom": 2.775}, "Mn": {"number": 2.484, "median_distance_angstrom": 2.805}, "Mo": {"number": 0.953, "median_distance_angstrom": 2.994}, "Ta": {"number": 1.781, "median_distance_angstrom": 3.116}}}, "notes_on_the_results": {"known_limit": "This method's moduli of metallic glasses are probably too high for r²SCAN, because DFT's stresses are taken along the ions' moves that a learned potential proposes. ", "remarks": ["1 of the 4 melts showed Bragg peaks at first, and ended amorphous only when cooled again, faster.", "The run was lost.", "The run was lost.", "Cell 3 gave no elastic constants. The learned potential, which proposes the ions' moves, kept sliding into other minima.", "The run was lost.", "The run was lost."]}, "run_times": ["melt and quench on the learned potential PET-OMat-S 1.0 (with VASP's single points, to correct its pressure), 4 runs (98 to 102 atoms): 2,682 to 3,798 s each on 16 vCPUs (AMD EPYC, Intel Xeon).", "r²SCAN relaxation in VASP, 4 runs (98 to 102 atoms): 3,800 to 21,439 s each on 16 vCPUs (AMD EPYC, Intel Xeon).", "r²SCAN elastic constants in VASP, 3 runs (98 to 102 atoms): 6,219 to 11,187 s each on 16 vCPUs (AMD EPYC).", "r²SCAN elastic constants in VASP, with no result: 658 s on 16 vCPUs (AMD EPYC).", "a step, with no result as it stopped with an error, 8 runs: 466 to 1,078 s each on 16 vCPUs (AMD EPYC, Intel Xeon)."]}